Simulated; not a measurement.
{"reaction": "Ru(acac)2(CO) + N2O → RuO(acac)2(CO) + N2", "what": "Oxidation in the gas: N2O gives its O to the metal.", "abbreviations": {"acac": "acetylacetonate, C5H7O2"}, "about": "One reaction of two uncharged molecules in the gas. The first is a precursor for atomic layer or chemical vapour deposition, a fragment of one or the product of its earlier exchanges, and the other a co-reactant, etchant, by-product or radical that it may meet. Such reactions run where doses overlap, and are only analogues of those on a surface. The reaction was listed by rule, so the same pair may react faster in another way, and its molecules may never have been made. Each is taken as a monomer, though some, such as BH3 and many of Al's, dimerise. Formulas show which atoms are joined, and no multiple bonds.", "method": {"program": "PySCF 2.15.1, in Gaussian basis sets with density fitting. Elements beyond Kr have scalar-relativistic core potentials, and lighter ones no relativity.", "search": "The learned potential OrbMol-v2 searched each molecule's shapes, conformers and spins. It sought the path from random guesses with the bonds half made, and by drawing the free molecules together, and followed each saddle down on both sides. Isomers of one complex are taken to interconvert freely.", "structures": "The lowest few forms of each molecule and the lowest path's saddles were relaxed in ωB97X-D3(BJ), in def2-TZVP with def2-SVP on C and H. So were that path's intermediates, and the reactants' complex and the deepest one where the potential binds them by over 34 kJ/mol, in one whole spin. That functional also gave the harmonic vibrations (by finite differences), the dipoles, the Mayer bond orders and the Hirshfeld charges, whose free atoms are spherical, spin-restricted Hartree–Fock ones.", "energies": "Single points on those structures in def2-TZVPD, with no counterpoise correction. ωB97M-V is the main method, and each molecule has the spin that is lowest in it. Open shells are unrestricted, and so is a singlet saddle, pair's complex or molecule with a partly filled d shell, where ωB97X-D3(BJ) finds that lower. Those states were tested for stability only in that functional, from which the others start. The d⁰ molecules of Cr, Ru and Os were tested too, unless a doubt says otherwise, but are taken as open shells only where all four functionals prefer that by 8 kJ/mol or more, since exact exchange favours it. Other singlet molecules are restricted and untested. r²SCAN has no exact exchange, and usually puts barriers too low. Spin–orbit coupling is left out, but for the levels of free O, OH and halogen atoms, which are from separate first-order PBE0 runs in our DFT code.", "thermal_terms": "Ideal gases at 1 bar, of rigid rotors with unscaled harmonic vibrations, each in one conformer. The entropy of modes under about 100 cm⁻¹ is damped by Grimme's formula. All the methods share these terms.", "rates": "Transition-state theory from the free reactants over each saddle, with Eckart's tunnelling. That is in series with their meeting, as hard spheres 5 Å across, and with the products' parting, by detailed balance with such a meeting (or for a single product, with its falling apart at kT/h). They're forward rates, in the limit of high pressure, with any complex in a steady state. An error of 10 kJ/mol changes one eightfold at 300 °C. The shared entropies' error can be tenfold too, and isn't in the spread."}, "known_errors": ["Against measurements on small molecules, ωB97M-V missed three of our five marks. Its reaction enthalpies are off by 7 kJ/mol on average (8%) in 27 cases with no transition metal, which passed, and by 20 (24%) in 14 with one, which missed. Its 16 rates of abstraction are off threefold on average, which passed. Its 12 other rates are off twentyfold, and their changes between like cases by 106%, which missed. The worst are its only two of transition metals: Ti(NMe2)4 with NH3 is ten million times too slow, for no known reason, and Fe(CO)4 with H2, which changes spin, 20,000 times too fast. Its 20 activation energies are off by 7 kJ/mol (42%), which missed. In that order CCSD(T), which lacks that Ti case, is off by 6%, 16%, elevenfold, eightfold and 21%. Four more cases have no calculated rate. Nearly all the rates are of silanes and germanes, and none is of Mo, W, Ru, Rh or Ir, nor of an exchange between centres, a silylation, an addition to an oxo or a transfer of O.", "In 47 random cases with a rate, most of them small, a separate search from other random starts gave one over ten times higher in 1 (2%), by 300,000 times, and over ten times lower in 2.", "DFT refines only the potential's lowest saddle for a stage, unless that fails. "], "molecules": {"Ru(acac)2(CO)": {"spin": "singlet", "charges_e": ["Ru +0.49"], "dipole_D": 1.75, "symmetry_number": 2}, "N2O": {"spin": "singlet", "reacting_bonds": ["N–O 1.18 Å, order 1.74"], "charges_e": ["N +0.22"], "dipole_D": 0.16, "symmetry_number": 1}, "RuO(acac)2(CO)": {"spin": "triplet", "other_spins_over_it_kJ_mol": {"singlet, as one determinant that mixes spins (⟨S²⟩ is 1.01 in ωB97M-V), so the pure spin's gap can be twice this": {"ωB97M-V": 33.0, "PW6B95-D3(BJ)": 30.1, "PBE0-D3(BJ)": 28.7, "r²SCAN-D4": 29.4}}, "reacting_bonds": ["Ru–O 1.75 Å, order 1.67"], "charges_e": ["Ru +0.58"], "dipole_D": 4.13, "symmetry_number": 1}, "N2": {"spin": "singlet", "dipole_D": 0.0, "symmetry_number": 2}}, "reaction_enthalpy_at_298_K_kJ_mol": {"ωB97M-V": -136.2, "PW6B95-D3(BJ)": -112.1, "PBE0-D3(BJ)": -99.5, "r²SCAN-D4": -135.6, "range": "36.7 kJ/mol, 30% of their mean size", "signs": "agree"}, "of_which_zero_point_kJ_mol": -8.5, "reaction_entropy_at_298_K_J_mol_K": 15.3, "ωB97M-V_reaction_free_energy_at_1_bar_kJ_mol": {"100 °C": -141.9, "200 °C": -143.6, "300 °C": -145.5, "400 °C": -147.4}, "paths": [{"whole_spin": "singlet", "tries": 741, "path": "The lowest found. A lower one may exist.", "stages": [{"saddle_between": "the reactants' complex and the products' complex, by descents in DFT", "imaginary_mode_cm-1": "1045i", "enthalpy_over_the_free_reactants_at_298_K_kJ_mol": {"ωB97M-V": 83.1, "PW6B95-D3(BJ)": 85.7, "PBE0-D3(BJ)": 83.3, "r²SCAN-D4": 39.7, "range": "46.0 kJ/mol, 63% of their mean size", "signs": "agree"}, "of_which_zero_point_kJ_mol": -6.1, "entropy_at_298_K_J_mol_K": -145.5, "parting": ["N–O 1.35 Å, order 0.98"], "forming": ["Ru–O 1.96 Å, order 0.73"], "other_bonds_between_the_two": ["Ru–N 2.84 Å, order 0.15"], "charge_on_the_first_reactants_atoms_e": 0.19, "spin_on_them": -0.54, "structure_Å": "Ru 0.00 0.00 0.00; C 3.99 1.29 -0.95; H 4.53 0.59 -0.28; H 4.49 2.26 -0.94; H 4.03 0.86 -1.96; C 2.55 1.36 -0.50; O 1.95 0.24 -0.51; C 2.01 2.61 -0.13; H 2.67 3.47 -0.21; C 0.71 2.85 0.35; C 0.31 4.26 0.71; H -0.49 4.57 0.01; H -0.12 4.27 1.72; H 1.14 4.97 0.65; O -0.19 1.97 0.53; C -3.78 0.14 1.96; H -4.29 -0.70 1.47; H -4.11 1.06 1.46; H -4.08 0.18 3.02; C -2.29 0.00 1.79; O -1.92 -0.13 0.58; C -1.45 -0.02 2.91; H -1.93 0.08 3.89; C -0.06 -0.19 2.90; C 0.69 -0.27 4.21; H 1.21 -1.23 4.27; H 1.46 0.52 4.23; H 0.03 -0.15 5.08; O 0.68 -0.32 1.87; C 0.13 -1.82 -0.45; O 0.22 -2.92 -0.73; N -1.63 2.51 -2.17; N -1.54 1.40 -1.94; O -0.56 0.48 -1.82"}], "lowest_complexes_found": [{"what": "the reactants' complex", "enthalpy_over_the_free_reactants_at_298_K_kJ_mol": {"ωB97M-V": -57.4, "PW6B95-D3(BJ)": -52.8, "PBE0-D3(BJ)": -55.8, "r²SCAN-D4": -72.3, "range": "19.5 kJ/mol, 33% of their mean size", "signs": "agree"}, "entropy_at_298_K_J_mol_K": -144.9, "parting": ["N–O 1.18 Å, order 1.85"], "forming": ["Ru–O 4.33 Å, order 0.03"], "other_bonds_between_the_two": ["Ru–N 2.04 Å, order 0.23"], "charge_on_the_first_reactants_atoms_e": -0.09}]}, {"whole_spin": "triplet", "tries": 888, "path": "The lowest found, which DFT didn't confirm whole, so it has no rate. A lower one may exist.", "stages": [{"saddle_between": "the reactants' complex and an intermediate with both the old and the new bonds, by descents on the potential, whose saddle is like this one", "imaginary_mode_cm-1": "932i", "enthalpy_over_the_free_reactants_at_298_K_kJ_mol": {"ωB97M-V": 126.3, "PW6B95-D3(BJ)": 128.8, "PBE0-D3(BJ)": 121.2, "r²SCAN-D4": 84.7, "range": "44.1 kJ/mol, 38% of their mean size", "signs": "agree"}, "of_which_zero_point_kJ_mol": -6.6, "entropy_at_298_K_J_mol_K": -123.7, "parting": ["N–O 1.24 Å, order 1.32"], "forming": ["Ru–O 2.22 Å, order 0.35"], "charge_on_the_first_reactants_atoms_e": 0.14, "spin_on_them": 1.58, "structure_Å": "Ru 0.00 0.00 0.00; C 2.52 -2.83 1.93; H 3.45 -2.74 1.34; H 2.40 -3.88 2.25; H 2.63 -2.19 2.82; C 1.36 -2.34 1.10; O 1.50 -1.14 0.67; C 0.27 -3.18 0.85; H 0.31 -4.18 1.28; C -0.82 -2.88 0.01; C -1.85 -3.95 -0.27; H -2.85 -3.57 0.01; H -1.65 -4.89 0.27; H -1.87 -4.16 -1.35; O -1.02 -1.77 -0.57; C -2.43 -0.23 3.61; H -2.28 -1.31 3.77; H -3.47 0.05 3.82; H -1.76 0.30 4.32; C -2.00 0.12 2.20; O -0.86 -0.28 1.87; C -2.89 0.87 1.38; H -3.85 1.13 1.81; C -2.61 1.33 0.09; C -3.65 2.15 -0.64; H -4.55 2.32 -0.04; H -3.92 1.63 -1.57; H -3.20 3.12 -0.92; O -1.54 1.15 -0.58; C 0.82 0.27 -1.68; O 1.25 0.33 -2.74; N 1.78 3.01 -0.79; N 1.46 2.64 0.23; O 0.91 1.78 0.95"}, {"no_saddle_in_DFT": "The potential has one between an intermediate with both the old and the new bonds and the products' complex. Its run crashed, or ran out of time or memory."}]}], "rates": {"whole_spin": "singlet", "°C": [100, 200, 300, 400], "log10_rate_constant_cm3_per_molecule_and_s": {"ωB97M-V": [-25.4, -22.9, -21.3, -20.1], "PW6B95-D3(BJ)": [-25.7, -23.2, -21.5, -20.3], "PBE0-D3(BJ)": [-25.4, -22.9, -21.3, -20.1], "r²SCAN-D4": [-19.3, -18.1, -17.3, -16.7], "range": [6.4, 5.1, 4.2, 3.6]}, "ωB97M-V_log10_chance_per_collision": [-15.9, -13.5, -11.9, -10.7], "ωB97M-V_limited_at_300_°C_by": "a saddle", "ωB97M-V_tunnelling_factor_at_the_highest_saddle": [2.2, 1.6, 1.4, 1.2]}, "doubts": ["N2O's saddles are easily missed. In 49 such reactions of carbonyls, half as many tries again raised three rates (6%) by two to six powers of ten, so a far faster path may exist.", "Some of these results are doubtful; see the notes after them."], "notes_on_the_results": {"doubts": ["The singlet saddle mixes spins (⟨S²⟩ is 0.51 in ωB97M-V, for 0), so one determinant describes it poorly, and nothing was projected out.", "The rate is the singlet path's, which the products in their lowest spins can reach only by a change of spin. That crossing wasn't calculated, and can make it far slower, unless they can first form in that spin at little cost."]}, "run_times": ["search over shapes, conformers and spins, with the learned potential OrbMol-v2, 2 runs (31 to 32 atoms): 160 to 176 s each on 16 vCPUs (AMD EPYC, Intel Xeon).", "ωB97X-D3(BJ) relaxations and vibrations, and single points in four functionals, in PySCF (31 atoms): 7,491 s on 16 vCPUs (Intel Xeon).", "search over shapes, conformers and spins, with the learned potential OrbMol-v2, 2 runs (2 to 3 atoms): 12 to 19 s each on 4 vCPUs (AMD EPYC, Intel Xeon).", "ωB97X-D3(BJ) relaxations and vibrations, and single points in four functionals, in PySCF, 2 runs (2 to 3 atoms): 9 to 39 s each on 4 vCPUs (AMD EPYC).", "ωB97X-D3(BJ) relaxations and vibrations, and single points in four functionals, in PySCF (32 atoms): 23,096 s on 32 vCPUs (AMD EPYC).", "search for a reaction's path, with the learned potential OrbMol-v2, 6 runs (34 atoms): 2,639 to 4,403 s each on 16 vCPUs (AMD EPYC, Intel Xeon).", "ωB97X-D3(BJ) saddle search and vibrations, and single points in four functionals, in PySCF, 2 runs (34 atoms): 13,989 to 58,743 s each on 32 vCPUs (AMD EPYC, Intel Xeon).", "ωB97X-D3(BJ) relaxation of a complex, its vibrations, and single points in four functionals, in PySCF (34 atoms): 8,138 s on 32 vCPUs (Intel Xeon).", "a saddle search in PySCF, with no result as it passed its time limit: 60,004 s on 32 vCPUs (Intel Xeon).", "a saddle search in PySCF, with no result as it passed its time limit: 60,004 s on 60 vCPUs (Intel Xeon)."]}